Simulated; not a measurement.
{"formula": "Sc5Fe2Te2", "space_group": "Cmcm", "property": "Bader charges", "method": {"name": "r²SCAN, with Bader's analysis of the density", "program": "our DFT code", "known_error": "In our tests on over 100 crystals, our DFT code's and VASP's mean charges of an element differed by 0.01 e in the median, and by about 0.3 e at most, in perchlorates, where our DFT code's match a calculation with all the electrons."}, "notes": ["Sites are numbered by element in the order of the structure's list, and are given only where an element's atoms differ by 0.05 e or more.", "A Bader charge is not an oxidation state: in a salt it's usually smaller, and in an alloy it also counts how the atoms share the space.", "Our own script averages the atoms' charges, and gives any maximum of the density on a bond between two like atoms of a non-metal or metalloid to those atoms.", "Electrons between the atoms, as in an electride, count as an atom's unless the density has a maximum there.", "The values leave out spin–orbit coupling.", "The remaining notes are on the crystal's structure and ground state.", "r²SCAN can give a metal moments that are too large, or that the real one lacks, and can choose the wrong order."], "caution": "The crystal's structure or ground state is in some doubt; see the notes after the results.", "values": {"mean_charges_e": {"Sc": 1.31, "Fe": -1.73, "Te": -1.55}, "charges_of_unlike_sites_e": {"Sc1": 0.93, "Sc2": 1.4, "Sc3": 1.41, "Fe1": -1.79, "Fe2": -1.67}, "mean_basin_volumes_Å3": {"Sc": 13.9, "Fe": 24.2, "Te": 37.2}}, "structure": {"cell": {"a": 3.788, "b": 14.229, "c": 14.288}, "sites": [["Sc", "4c", 0, 0.1117, 0.25], ["Sc", "8f", 0, 0.2416, 0.6307], ["Sc", "8f", 0, 0.471, 0.1235], ["Fe", "4c", 0, 0.326, 0.25], ["Fe", "4c", 0, 0.9142, 0.25], ["Te", "8f", 0, 0.1211, 0.0395]], "relaxed_in": "r²SCAN", "starting_structure": "a guess, made by putting other elements into another crystal's structure, and relaxing or resizing it with learned potentials"}, "ground_state": {"method": "r²SCAN", "program": "our DFT code", "energy_above_hull_meV_per_atom": 63, "magnetic_order": "antiferromagnetic", "kind_of_order_is_decided_in_this_method": false}, "notes_on_the_results": {"notes": ["The remaining notes are on the crystal's structure and ground state.", "The magnetic order is undecided, since the lowest states are too close to rank with confidence."]}, "run_times": {"this_property": ["Our DFT code, r²SCAN single point with Bader charges (36 atoms, 162 k-points, spin-polarised): 3.9 min on 16 vCPUs (AMD EPYC)."]}}